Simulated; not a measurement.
{"reaction": "Ti(N(CH3)2)2Cl2 + N2H4 → Ti(N(CH3)2)2(NH2NH)Cl + HCl", "what": "Protolysis in the gas: the NH2NH of N2H4 takes the place of Cl on Ti, and that leaves with its H.", "about": "One reaction of two uncharged molecules in the gas. The first is a precursor for atomic layer or chemical vapour deposition, a fragment of one or the product of its earlier exchanges, and the other a co-reactant, etchant, by-product or radical that it may meet. Such reactions run where doses overlap, and are only analogues of those on a surface. The reaction was listed by rule, so the same pair may react faster in another way, and its molecules may never have been made. Each is taken as a monomer, though some, such as BH3 and many of Al's, dimerise. Formulas show which atoms are joined, and no multiple bonds.", "method": {"program": "PySCF 2.15.1, in Gaussian basis sets with density fitting. Elements beyond Kr have scalar-relativistic core potentials, and lighter ones no relativity.", "search": "The learned potential OrbMol-v2 searched each molecule's shapes, conformers and spins. It sought the path from random guesses with the bonds half made, and by drawing the free molecules together, and followed each saddle down on both sides. Isomers of one complex are taken to interconvert freely.", "structures": "The lowest few forms of each molecule and the lowest path's saddles were relaxed in ωB97X-D3(BJ), in def2-TZVP with def2-SVP on C and H. So were that path's intermediates, and the reactants' complex and the deepest one where the potential binds them by over 34 kJ/mol, in one whole spin. That functional also gave the harmonic vibrations (by finite differences), the dipoles, the Mayer bond orders and the Hirshfeld charges, whose free atoms are spherical, spin-restricted Hartree–Fock ones.", "energies": "Single points on those structures in def2-TZVPD, with no counterpoise correction. ωB97M-V is the main method, and each molecule has the spin that is lowest in it. Open shells are unrestricted, and so is a singlet saddle, pair's complex or molecule with a partly filled d shell, where ωB97X-D3(BJ) finds that lower. Those states were tested for stability only in that functional, from which the others start. The d⁰ molecules of Cr, Ru and Os were tested too, unless a doubt says otherwise, but are taken as open shells only where all four functionals prefer that by 8 kJ/mol or more, since exact exchange favours it. Other singlet molecules are restricted and untested. r²SCAN has no exact exchange, and usually puts barriers too low. Spin–orbit coupling is left out, but for the levels of free O, OH and halogen atoms, which are from separate first-order PBE0 runs in our DFT code.", "thermal_terms": "Ideal gases at 1 bar, of rigid rotors with unscaled harmonic vibrations, each in one conformer. The entropy of modes under about 100 cm⁻¹ is damped by Grimme's formula. All the methods share these terms."}, "known_errors": ["Against measurements on small molecules, ωB97M-V missed three of our five marks. Its reaction enthalpies are off by 7 kJ/mol on average (8%) in 27 cases with no transition metal, which passed, and by 20 (24%) in 14 with one, which missed. Its 16 rates of abstraction are off threefold on average, which passed. Its 12 other rates are off twentyfold, and their changes between like cases by 106%, which missed. The worst are its only two of transition metals: Ti(NMe2)4 with NH3 is ten million times too slow, for no known reason, and Fe(CO)4 with H2, which changes spin, 20,000 times too fast. Its 20 activation energies are off by 7 kJ/mol (42%), which missed. In that order CCSD(T), which lacks that Ti case, is off by 6%, 16%, elevenfold, eightfold and 21%. Four more cases have no calculated rate. Nearly all the rates are of silanes and germanes, and none is of Mo, W, Ru, Rh or Ir, nor of an exchange between centres, a silylation, an addition to an oxo or a transfer of O.", "In 47 random cases with a rate, most of them small, a separate search from other random starts gave one over ten times higher in 1 (2%), by 300,000 times, and over ten times lower in 2.", "DFT refines only the potential's lowest saddle for a stage, unless that fails. "], "molecules": {"Ti(N(CH3)2)2Cl2": {"spin": "singlet", "reacting_bonds": ["Ti–Cl 2.23 Å, order 1.03"], "dipole_D": 4.69, "symmetry_number": 1}, "N2H4": {"spin": "singlet", "reacting_bonds": ["H–N 1.02 Å, order 0.99"], "dipole_D": 2.04, "symmetry_number": 2}, "Ti(N(CH3)2)2(NH2NH)Cl": {"spin": "singlet", "reacting_bonds": ["Ti–N 1.88 Å, order 0.93; summed over that group's 2 donor atoms, 1.21"], "dipole_D": 4.17, "symmetry_number": 1}, "HCl": {"spin": "singlet", "reacting_bonds": ["H–Cl 1.28 Å, order 0.99"], "dipole_D": 1.26, "symmetry_number": 1}}, "reaction_enthalpy_at_298_K_kJ_mol": {"ωB97M-V": 55.0, "PW6B95-D3(BJ)": 58.1, "PBE0-D3(BJ)": 58.8, "r²SCAN-D4": 58.2, "range": "3.8 kJ/mol, 7% of their mean size", "signs": "agree"}, "of_which_zero_point_kJ_mol": -13.7, "reaction_entropy_at_298_K_J_mol_K": -28.1, "ωB97M-V_reaction_free_energy_at_1_bar_kJ_mol": {"100 °C": 65.4, "200 °C": 67.9, "300 °C": 70.1, "400 °C": 72.2}, "paths": [{"whole_spin": "singlet", "tries": 224, "path": "The lowest found, which DFT didn't confirm whole, so it has no rate. A lower one may exist.", "stages": [{"imaginary_mode_cm-1": "72i", "enthalpy_over_the_free_reactants_at_298_K_kJ_mol": {"ωB97M-V": 7.5, "PW6B95-D3(BJ)": 9.3, "PBE0-D3(BJ)": 4.4, "r²SCAN-D4": 1.9, "range": "7.4 kJ/mol, of values near zero", "signs": "too near zero to tell"}, "of_which_zero_point_kJ_mol": 5.6, "entropy_at_298_K_J_mol_K": -195.6, "parting": ["Ti–Cl 3.57 Å, order 0.11", "H–N 1.04 Å, order 0.84"], "forming": ["Ti–N 2.11 Å, order 0.53; summed over that group's 2 donor atoms, 0.97", "H–Cl 2.07 Å, order 0.21"], "other_bonds_between_the_two": ["Cl–H 2.11 Å, order 0.20"], "charge_on_the_first_reactants_atoms_e": -0.35, "structure_Å": "Ti 0.00 0.00 0.00; C -0.93 -0.93 2.67; H -1.79 -0.61 3.30; H -0.08 -1.19 3.32; H -1.22 -1.83 2.11; N -0.55 0.13 1.76; C -0.21 1.38 2.43; H -1.07 1.76 3.00; H 0.07 2.15 1.70; H 0.64 1.23 3.12; C -0.14 -2.94 -0.80; H 0.94 -2.97 -0.59; H -0.31 -3.23 -1.86; H -0.62 -3.70 -0.16; N -0.68 -1.63 -0.52; C -2.13 -1.54 -0.60; H -2.47 -0.52 -0.33; H -2.49 -1.74 -1.63; H -2.62 -2.25 0.09; Cl 2.53 -1.58 1.96; Cl -0.71 1.70 -1.30; N 2.00 0.66 0.18; H 2.44 0.34 1.07; H 2.43 1.46 -0.25; N 1.98 -0.51 -0.65; H 2.44 -1.25 -0.08; H 2.40 -0.35 -1.57"}, {"no_saddle_in_DFT": "The potential has one between an intermediate and the products' complex. DFT converged no saddle from it.", "electronic_energy_of_the_potentials_saddle_over_the_free_reactants_kJ_mol": {"ωB97M-V": 28.2, "PW6B95-D3(BJ)": 30.0, "PBE0-D3(BJ)": 19.2, "r²SCAN-D4": 14.7, "range": "15.3 kJ/mol, 66% of their mean size", "signs": "agree"}}], "lowest_complexes_found": [{"what": "the reactants' complex", "enthalpy_over_the_free_reactants_at_298_K_kJ_mol": {"ωB97M-V": -62.4, "PW6B95-D3(BJ)": -60.0, "PBE0-D3(BJ)": -60.5, "r²SCAN-D4": -61.1, "range": "2.4 kJ/mol, 4% of their mean size", "signs": "agree"}, "entropy_at_298_K_J_mol_K": -174.1, "parting": ["Ti–Cl 2.31 Å, order 0.93", "H–N 1.02 Å, order 0.98"], "forming": ["Ti–N 2.36 Å, order 0.34", "H–Cl 2.55 Å, order 0.05"], "charge_on_the_first_reactants_atoms_e": -0.17}, {"what": "an intermediate that of the reacting bonds has only the old H–N and the new Ti–N", "enthalpy_over_the_free_reactants_at_298_K_kJ_mol": {"ωB97M-V": -3.0, "PW6B95-D3(BJ)": -1.8, "PBE0-D3(BJ)": -9.2, "r²SCAN-D4": -11.3, "range": "9.5 kJ/mol, of values near zero", "signs": "too near zero to tell"}, "entropy_at_298_K_J_mol_K": -188.1, "parting": ["Ti–Cl 4.03 Å, order 0.00", "H–N 1.06 Å, order 0.82"], "forming": ["Ti–N 2.10 Å, order 0.52; summed over that group's 2 donor atoms, 1.06", "H–Cl 2.01 Å, order 0.26"], "other_bonds_between_the_two": ["Cl–H 2.08 Å, order 0.23"], "charge_on_the_first_reactants_atoms_e": -0.35}]}], "run_times": ["search over shapes, conformers and spins, with the learned potential OrbMol-v2, 3 runs (2 to 21 atoms): 10 to 84 s each on 4 vCPUs (AMD EPYC).", "ωB97X-D3(BJ) relaxations and vibrations, and single points in four functionals, in PySCF (21 atoms): 2,539 s on 8 vCPUs (AMD EPYC).", "ωB97X-D3(BJ) relaxations and vibrations, and single points in four functionals, in PySCF, 2 runs (2 to 6 atoms): 8 to 35 s each on 4 vCPUs (AMD EPYC).", "search over shapes, conformers and spins, with the learned potential OrbMol-v2 (25 atoms): 92 s on 16 vCPUs (AMD EPYC).", "ωB97X-D3(BJ) relaxations and vibrations, and single points in four functionals, in PySCF (25 atoms): 2,988 s on 16 vCPUs (AMD EPYC).", "search for a reaction's path, with the learned potential OrbMol-v2, 2 runs (27 atoms): 1,156 to 1,753 s each on 16 vCPUs (AMD EPYC, Intel Xeon).", "ωB97X-D3(BJ) saddle search and vibrations, and single points in four functionals, in PySCF, 2 runs (27 atoms): 3,619 to 14,281 s each on 16 vCPUs (AMD EPYC).", "ωB97X-D3(BJ) relaxation of a complex, its vibrations, and single points in four functionals, in PySCF, 2 runs (27 atoms): 3,245 to 4,521 s each on 16 vCPUs (AMD EPYC, Intel Xeon)."]}